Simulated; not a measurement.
{"series": "Adsorption of CH4 on layered materials", "what_changes": "the material", "about": "These values are gathered from the members' own records, and the series may have further members that aren't given here. A pair of members is compared in the methods that have both. The methods disagree on it if two put it in opposite orders, each by more than any stated margin, and it's otherwise too close to tell if one is within that margin. Signs are counted likewise. A percentage is null where the mean size is within the margin. Agreement between methods doesn't show that they're right.", "quantities": [{"quantity": "adsorption energy, in eV", "methods_and_checks": ["Plane-wave PAW DFT, with one adsorbate in a periodic slab's cell. A learned potential proposed the poses, r²SCAN+rVV10 relaxed the best, and the other functionals took its lowest structure, which they relaxed again on metals and left as it was elsewhere, so another form may be lower in them. Each value is for the lowest structure found in which the adsorbate stays whole, counted from the clean slab and the free adsorbate, and is negative for binding. A member that reacted in every start, or in effect in its lowest structure, is missing. Reactions weren't searched for and no barrier was calculated, so a member with no remark on a lower product may be only metastable too. Members can also differ in their cell, as each one's coverage shows, and unlike surfaces in their slab's thickness and in how fully they're ended."], "members": [{"member": "a free sheet of graphene", "note": "0.8 per nm²; no bond to the surface", "r²SCAN+rVV10": -0.13, "rev-vdW-DF2": -0.13, "RPBE-D3": -0.14}, {"member": "graphite(0001)", "note": "0.8 per nm²; no bond to the surface", "r²SCAN+rVV10": -0.15, "rev-vdW-DF2": -0.14, "RPBE-D3": -0.15}, {"member": "a free monolayer of h-BN", "note": "0.7 per nm²; no bond to the surface; its class is unchecked against measurements", "r²SCAN+rVV10": -0.13, "rev-vdW-DF2": -0.12, "RPBE-D3": -0.13, "HSE06-D3": -0.13, "ωB97M-V": -0.15}, {"member": "a free monolayer of MoS₂", "note": "0.7 per nm²; no bond to the surface; its class is unchecked against measurements", "r²SCAN+rVV10": -0.12, "rev-vdW-DF2": -0.12, "RPBE-D3": -0.15, "HSE06-D3": -0.17, "ωB97M-V": -0.14}, {"member": "a free monolayer of MoSe₂", "note": "0.7 per nm²; no bond to the surface; its class is unchecked against measurements", "r²SCAN+rVV10": -0.12, "rev-vdW-DF2": -0.11, "RPBE-D3": -0.15, "HSE06-D3": -0.18, "ωB97M-V": -0.14}, {"member": "a free monolayer of WS₂", "note": "0.7 per nm²; no bond to the surface; its class is unchecked against measurements", "r²SCAN+rVV10": -0.12, "rev-vdW-DF2": -0.12, "RPBE-D3": -0.15, "HSE06-D3": -0.18, "ωB97M-V": -0.14}, {"member": "a free monolayer of WSe₂", "note": "0.7 per nm²; no bond to the surface; its class is unchecked against measurements", "r²SCAN+rVV10": -0.12, "rev-vdW-DF2": -0.11, "RPBE-D3": -0.15, "HSE06-D3": -0.18, "ωB97M-V": -0.14}], "agreement": {"margin": 0.05, "all methods": {"on_each_member's_sign": {"agree": 7, "disagree": 0}, "on_each_pair's_order": {"agree": 0, "disagree": 0, "too_close_to_tell": 21}}, "rev-vdW-DF2 against r²SCAN+rVV10": {"on_each_member's_sign": {"agree": 7, "disagree": 0}, "on_each_pair's_order": {"agree": 0, "disagree": 0, "too_close_to_tell": 21}, "mean_difference": 0.00571, "mean_absolute_difference_as_percent_of_the_mean_size": 4.5, "mean_absolute_difference_in_changes_between_members_as_percent_of_their_mean_size": null}, "RPBE-D3 against r²SCAN+rVV10": {"on_each_member's_sign": {"agree": 7, "disagree": 0}, "on_each_pair's_order": {"agree": 0, "disagree": 0, "too_close_to_tell": 21}, "mean_difference": -0.0186, "mean_absolute_difference_as_percent_of_the_mean_size": 14.6, "mean_absolute_difference_in_changes_between_members_as_percent_of_their_mean_size": null}, "HSE06-D3 against r²SCAN+rVV10": {"on_each_member's_sign": {"agree": 5, "disagree": 0}, "on_each_pair's_order": {"agree": 0, "disagree": 0, "too_close_to_tell": 10}, "mean_difference": -0.046, "mean_absolute_difference_as_percent_of_the_mean_size": 37.7, "mean_absolute_difference_in_changes_between_members_as_percent_of_their_mean_size": null}, "ωB97M-V against r²SCAN+rVV10": {"on_each_member's_sign": {"agree": 5, "disagree": 0}, "on_each_pair's_order": {"agree": 0, "disagree": 0, "too_close_to_tell": 10}, "mean_difference": -0.02, "mean_absolute_difference_as_percent_of_the_mean_size": 16.4, "mean_absolute_difference_in_changes_between_members_as_percent_of_their_mean_size": null}}}]}